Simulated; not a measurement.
{"series": "Pairs of an interstitial H with a defect on a site of Ga in zinc-blende GaP, at the charge -2", "what_changes": "the partner", "about": "These values are gathered from the members' own records, and the series may have further members that aren't given here. A pair of members is compared in the methods that have both. The methods disagree on it if two put it in opposite orders, each by more than any stated margin, and it's otherwise too close to tell if one is within that margin. Signs are counted likewise. A percentage is null where the mean size is within the margin. Agreement between methods doesn't show that they're right.", "quantities": [{"quantity": "the relaxation volume with the Fermi level tied to the valence band's edge, in Å³", "methods_and_checks": ["Plane-wave PAW DFT, from supercells' stresses, with each method on its own lattice. Against measurements, and as a share of their mean size, HSE06 missed the volumes of 12 dopants in Si, Ge, GaAs and diamond by 20% on average, the pressure shifts of 16 levels in Si, Ge, GaAs and InP by 19%, and the traceless dipoles of 6 defects in Si and diamond by 26%, with every clear sign right. Most of those levels' shifts are largely the band's own. No other host was checked, and so no oxide or nitride."], "members": [{"member": "Cd on a site of Ga", "note": "In the search this pair lay above its separated parts at every Fermi level, so it isn't bound, and would last only while they can't move.", "HSE06": 12.5, "DD-r²SCAN": 12.6, "r²SCAN": 12.3}, {"member": "Mg on a site of Ga", "note": "In the search this pair lay above its separated parts at every Fermi level, so it isn't bound, and would last only while they can't move.", "HSE06": 9.5, "DD-r²SCAN": 9.8, "r²SCAN": 9.5}, {"member": "Zn on a site of Ga", "note": "In the search this pair lay above its separated parts at every Fermi level, so it isn't bound, and would last only while they can't move.", "HSE06": 3.3, "DD-r²SCAN": 3.0, "r²SCAN": 2.4}, {"member": "a vacancy of Ga", "HSE06": -6.8, "DD-r²SCAN": -6.4, "r²SCAN": -6.9}], "agreement": {"margin": 0.7, "all methods": {"on_each_member's_sign": {"agree": 4, "disagree": 0}, "on_each_pair's_order": {"agree": 6, "disagree": 0}}, "DD-r²SCAN against HSE06": {"on_each_member's_sign": {"agree": 4, "disagree": 0}, "on_each_pair's_order": {"agree": 6, "disagree": 0}, "mean_difference": 0.125, "mean_absolute_difference_as_percent_of_the_mean_size": 3.4, "mean_absolute_difference_in_changes_between_members_as_percent_of_their_mean_size": 3.6}, "r²SCAN against HSE06": {"on_each_member's_sign": {"agree": 4, "disagree": 0}, "on_each_pair's_order": {"agree": 6, "disagree": 0}, "mean_difference": -0.3, "mean_absolute_difference_as_percent_of_the_mean_size": 3.7, "mean_absolute_difference_in_changes_between_members_as_percent_of_their_mean_size": 4.4}}}]}